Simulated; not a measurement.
{"formula": "In7S10", "space_group": "R32", "property": "band gap", "method": {"name": "HSE06, without phonons or spin–orbit coupling, but for the values that name the coupling", "program": "dft", "known_error": "In our tests on 150 semiconductors to which it gave 1 to 4 eV, HSE06 missed the measured gap by 0.3 eV on average, and was up to about 1 eV too narrow in ionic ones."}, "notes": ["Coordinates of k are in the reciprocal axes of the conventional cell."], "values": {"band_gap_eV": 2.65, "gap_type": "indirect", "valence_top_at": "zone-boundary point k = (0.5, 0, 0.5)", "conduction_bottom_at": "Γ", "least_direct_gap_eV": 2.72, "least_direct_gap_at": "Γ", "band_gap_with_spin_orbit_eV": 2.66}, "structure": {"cell": {"a": 13.329, "c": 17.435}, "sites": [["In", "6c", 0, 0, 0.0782], ["In", "18f", -0.0034, 0.5718, 0.7475], ["In", "18f", 0.0937, 0.8954, 0.27], ["S", "6c", 0, 0, 0.3274], ["S", "9d", 0.3963, 0, 0], ["S", "9e", 0.8336, 0, 0.5], ["S", "18f", 0.0342, 0.5759, 0.3948], ["S", "18f", 0.0482, 0.1934, 0.1324]], "relaxed_in": "r²SCAN+rVV10", "starting_structure": "a guess, made by putting other elements into another crystal's structure, and relaxing or resizing it with learned potentials"}, "ground_state": {"method": "r²SCAN+rVV10", "program": "dft", "energy_above_hull_meV_per_atom": 64, "band_gap_eV": 2.05, "magnetic_order": "none"}, "notes_on_the_results": {"notes": ["The gap with spin–orbit coupling is HSE06's, plus the 0.01 eV that the coupling adds to the gap in r²SCAN on this structure."]}, "run_times": {"this_property": ["HSE06 single point with band energies (34 atoms, 3×3×3 k-mesh, bands at 3 k-points): 1.8 min on 32 vCPUs (AMD EPYC).", "r²SCAN single point (34 atoms, 3×3×3 k-mesh): 30 s on 4 vCPUs (AMD EPYC).", "r²SCAN single point (34 atoms, 54 k-points): 24 s on 16 vCPUs (AMD EPYC).", "r²SCAN single point with band energies, 2 runs (34 atoms, 3×3×3 k-mesh): 34 s (bands at 19 k-points) and 37 s (bands at 25 k-points) on 16 vCPUs (AMD EPYC).", "r²SCAN+SOC single point with band energies (34 atoms, 3×3×3 k-mesh, with a search for the band edges over many further k-points): 3.1 min on 16 vCPUs (AMD EPYC).", "Together these used 2.2 vCPU-hours.", "Of these, the runs added for a study of the band edges with spin–orbit coupling (methods run: r²SCAN, r²SCAN+SOC) used 77 vCPU-minutes.", "A calculation may also rest on runs that weren't added for it."]}}